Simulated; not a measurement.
{"property": "local vibrational modes of a defect", "host": "4H-SiC", "formula": "SiC", "defect": "C on a site of Si paired with N on a site of C", "symbol": "C_Si–N_C", "charge": "+1", "space_group_of_the_host": "P6_3mc", "series": ["Local modes of C on a site of Si paired with another defect, in 4H-SiC", "Local modes of C_Si–N_C in 4H-SiC, by charge", "Local modes of C_Si–N_C(+1) across hosts"], "method": "Every value is calculated by DFT, and not measured, in the plane-wave PAW program VASP 6.6.1, and is in the meta-GGA r²SCAN unless it's under another method's name. The cell has 96 sites, on the lattice of r²SCAN in our DFT code, with one mean-value k-point, a cutoff of 500 eV and the PAW files C_GW_new, N_GW_new and Si. Its charge has a uniform background, and its forces no correction for that. Each run began with a rough one in PBEsol, from neutral atoms, whose mismatch in charge can set off a BRMIX warning there. The form and spin that it starts from were the lowest at this charge in HSE06, in a search of many sites, shapes and spins in our DFT code, on an earlier build, in which this charge is stable for some Fermi levels. That leaves out states whose carrier spreads into the host's bands. Such a search misses a lower form in about 4% of cases. r²SCAN relaxed that start, and moved each light atom (C#1 and N#2) by ±0.02 Å along three axes. The other force constants began as the perfect supercell's in r²SCAN, with guessed springs for new bonds. Those that a local mode needs were then calculated, by further moves along it, until at least 95% of it lay along calculated moves. That analysis is by our own code. To compare methods, the screened hybrid HSE06 and the GGAs PBEsol and RPBE were each set to relax the defect in that cell, and to move it there along the highest of those modes, up to three (only the highest of a degenerate set), allowing for a small change in their shape. All keep that one lattice. Each method's own would change its values. There is no dispersion term, spin–orbit coupling, temperature or zero-point expansion of the lattice.", "lab_check": "For modes of heavier atoms, r²SCAN passed a check against 45 measured lines in semiconductors, with none in an oxide. It found no mode for one. Its harmonic values of the rest were 2.0% off on average and 9% at worst, and its changes between defects in one host were 8% off, with the right sign in 269 of the 270 that were over 3%. HSE06 was about 2% off, and PBEsol and RPBE 3 to 4% too low. Over both H and heavier atoms, 45 isotope shifts were 4.6% off. Most of the measured lines were read in abstracts, reviews and tables, and no mode in a gap of the host's bands was among them.", "known_error": "In 95 defects in oxides, nitrides and other crystals with wide gaps, a cell of about twice this size changed local modes by 0.5% on average and 2.6% at most, but for one that relaxed otherwise. A 2×2×2 k-mesh changed those of about 120 defects by 0.2% on average and 3% at most. Harder PAW files at 950 eV changed 115 defects' modes by 0.5% on average and 7% at most. Moving every atom changed three defects' by at most 0.2%. A mode near a band's edge can count as local in one cell and not in another, and one can be missed if it's weakly localised, above all in a gap, or if it lies mostly on a displaced neighbour. Under 1,000 cm⁻¹ HSE06's values, which come from its forces, are now and then rough. ", "definitions": "A local mode here lies outside the perfect crystal's phonon bands (over 1% above their top, or in a gap and 2.5% clear of them), and has at least 30% of its kinetic energy on the light atoms and their neighbours. The defect's other atoms may have modes of their own, which are given apart, and only where they were calculated and lie over 2% above the bands. The point group is that of the atoms within about 3 Å of the defect, to 0.05 Å. Modes that it makes degenerate are given as one, at their mean, since the cell's shape and its k-points can split them, and can lower the point group too. Wavenumbers are harmonic unless they're called anharmonic, and are for each element's commonest isotope. Whether a mode shows in infrared absorption or Raman scattering isn't calculated. A light atom's force constants and own wavenumbers are with every other atom held, along its three principal axes, and aren't lines of a spectrum. Its quartiles are those of the wavenumbers among which its kinetic energy along that axis is shared once all atoms move. Inside the host's bands these are rough, since they rest mostly on the perfect crystal's force constants, and are no sharp lines. A small v is a vacancy.", "structure_in_r²SCAN": {"shape": "One C lies 0.47 Å from a 4-fold site of Si, with 3 C at 1.53 to 1.54 Å. One N lies on a 4-fold site of C, with 3 Si at 1.78 Å. Those two atoms are 2.65 Å apart.", "point_group": "Cs", "atoms_Å": {"C#1": "0.000 0.000 0.000", "N#2": "2.156 1.249 -0.892", "C#3": "0.328 -1.333 -0.674", "C#4": "-0.994 0.952 -0.671", "C#5": "0.318 0.183 1.493", "Si#6": "1.968 2.878 -0.202", "Si#7": "3.474 0.268 -0.203", "Si#8": "1.974 1.145 -2.663"}, "largest_force_left_eV/Å": 0.005}, "electrons_in_r²SCAN": {"net_spin_μB": 0, "least_gap_within_one_spin_at_the_k_point_eV": 1.93, "energies_of_other_net_spins_above_it_unrelaxed_eV": {"2 μB": 1.87}}, "top_of_the_host's_phonon_bands_in_r²SCAN": "956 cm⁻¹, from the force constants of a perfect cell of 160 sites. Those lack the long-range field of the longest longitudinal optical waves, which may lie higher, or in a gap. Without that field a gap among the optical bands can also close, and a mode in it then isn't listed.", "local_modes": [{"r²SCAN_wavenumber_cm⁻¹": 1003, "degeneracy": 1, "lies": "5% above the host's phonon bands, but so near them that the longest longitudinal optical waves, which the cell lacks, may reach it", "shares_of_its_kinetic_energy": {"C#1": 0.52, "C#3": 0.15, "C#4": 0.1, "C#5": 0.07}, "moves_for_a_longest_of_1": {"C#1": "-0.44 0.88 0.19", "N#2": "0.04 -0.08 -0.02", "C#3": "0.26 -0.43 -0.18", "C#4": "0.18 -0.41 0.01", "C#5": "0.14 -0.32 -0.08"}, "changes_of_bonds_with_those_moves": {"C#1–C#3": 1.45, "C#1–C#4": -1.13, "C#1–C#5": -0.28}, "direction_of_C#1's_move": "79° from the c axis", "isotopes_in_r²SCAN": [{"change": "¹³C in place of ¹²C at C#1", "wavenumber_cm⁻¹": 983, "shift_cm⁻¹": -19.4}], "by_method_cm⁻¹": {"r²SCAN": 1003, "HSE06": 1035, "PBEsol": 1020, "RPBE": 1009}, "methods'_range_as_%_of_their_mean": 3.2}, {"r²SCAN_wavenumber_cm⁻¹": 995, "degeneracy": 1, "lies": "4% above the host's phonon bands, but so near them that the longest longitudinal optical waves, which the cell lacks, may reach it", "shares_of_its_kinetic_energy": {"C#1": 0.5, "C#5": 0.12, "C#4": 0.1, "C#3": 0.08}, "moves_for_a_longest_of_1": {"C#1": "-0.37 0.01 -0.93", "N#2": "0.04 0.00 0.09", "C#3": "0.08 0.04 0.38", "C#4": "0.16 -0.12 0.41", "C#5": "0.25 0.06 0.43"}, "changes_of_bonds_with_those_moves": {"C#1–C#3": -0.51, "C#1–C#4": -1.01, "C#1–C#5": 1.45, "N#2–Si#8": 0.11}, "direction_of_C#1's_move": "22° from the c axis", "isotopes_in_r²SCAN": [{"change": "¹³C in place of ¹²C at C#1", "wavenumber_cm⁻¹": 977, "shift_cm⁻¹": -18.4}], "by_method_cm⁻¹": {"r²SCAN": 995, "HSE06": 1026, "PBEsol": 1010, "RPBE": 999}, "methods'_range_as_%_of_their_mean": 3.1}, {"r²SCAN_wavenumber_cm⁻¹": 646, "degeneracy": 1, "lies": "in the gap between the host's phonon bands, from 627 to 740 cm⁻¹", "motion": "It's mostly a motion of other atoms, with under a tenth of its kinetic energy on C#1 and N#2.", "shares_of_its_kinetic_energy": {"C#5": 0.39, "C#4": 0.27, "C#3": 0.03}, "moves_for_a_longest_of_1": {"C#1": "-0.03 0.04 -0.20", "N#2": "0.02 -0.03 0.08", "C#3": "0.10 0.16 -0.20", "C#4": "0.75 0.22 -0.31", "C#5": "-0.78 -0.38 0.50", "Si#6": "0.04 -0.03 0.02", "Si#8": "0.10 0.04 0.01"}, "changes_of_bonds_with_those_moves": {"C#1–C#4": -0.35, "C#1–C#5": 0.47, "N#2–Si#7": -0.11}, "by_method_cm⁻¹": {"r²SCAN": 646, "HSE06": 648, "PBEsol": 639, "RPBE": 644}, "methods'_range_as_%_of_their_mean": 1.4}], "light_atoms_in_r²SCAN": [{"atom": "C#1", "neighbours_Å": {"C#3": 1.529, "C#4": 1.531, "C#5": 1.538}, "principal_axes": [{"axis": "-0.39 0.87 0.29", "force_constant_eV/Å²": 30.3, "own_wavenumber_cm⁻¹": 829, "quartiles_cm⁻¹": [560, 1000, 1000]}, {"axis": "-0.42 0.11 -0.90", "force_constant_eV/Å²": 29.9, "own_wavenumber_cm⁻¹": 823, "quartiles_cm⁻¹": [560, 930, 1000]}, {"axis": "0.82 0.48 -0.33", "force_constant_eV/Å²": 18.5, "own_wavenumber_cm⁻¹": 648, "quartiles_cm⁻¹": [550, 580, 780]}]}, {"atom": "N#2", "neighbours_Å": {"Si#6": 1.78, "Si#7": 1.782, "Si#8": 1.783}, "principal_axes": [{"axis": "-0.46 0.88 0.10", "force_constant_eV/Å²": 29.1, "own_wavenumber_cm⁻¹": 752, "quartiles_cm⁻¹": [760, 790, 850]}, {"axis": "-0.37 -0.09 -0.93", "force_constant_eV/Å²": 28.2, "own_wavenumber_cm⁻¹": 739, "quartiles_cm⁻¹": [760, 780, 840]}, {"axis": "0.81 0.46 -0.36", "force_constant_eV/Å²": 10.5, "own_wavenumber_cm⁻¹": 451, "quartiles_cm⁻¹": [350, 420, 490]}]}], "bonds_by_method_Å": {"mean from C#1 to C#3, C#4 and C#5": {"r²SCAN": 1.533, "HSE06": 1.526, "PBEsol": 1.524, "RPBE": 1.531}, "mean from N#2 to Si#6, Si#7 and Si#8": {"r²SCAN": 1.782, "HSE06": 1.78, "PBEsol": 1.786, "RPBE": 1.788}}, "host_crystal": {"primitive_cell_Å": ["3.0779 0.0000 0.0000", "-1.5390 2.6655 0.0000", "0.0000 0.0000 10.0772"], "supercell_matrices": {"96 sites": [[4, 2, 0], [-2, 2, 0], [1, 2, 1]]}}, "run_times": ["r²SCAN relaxation, force constants and local modes, in VASP, in the small cell (96 atoms): 3,524 s on 16 vCPUs (Intel Xeon).", "HSE06 relaxation and displacements, in VASP, in the small cell (96 atoms): 1,537 s on 32 vCPUs (Intel Xeon).", "PBEsol relaxation and displacements, in VASP, in the small cell (96 atoms): 294 s on 16 vCPUs (AMD EPYC).", "RPBE relaxation and displacements, in VASP, in the small cell (96 atoms): 263 s on 16 vCPUs (Intel Xeon).", "r²SCAN single point at another spin, in VASP, in the small cell (96 atoms): 100 s on 16 vCPUs (AMD EPYC)."]}